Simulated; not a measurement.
{"property": "nucleation of a metal on a surface: a small cluster", "metal": "Nb", "atoms": 3, "substrate": "TiN(111), with a full layer of F in the places of the next N", "series": ["Nb clusters on TiN(111), with a full layer of F in the places of the next N, by the number of atoms", "Clusters of 3 atoms on TiN(111), with a full layer of F in the places of the next N, by the metal", "Clusters of 3 Nb atoms, by the substrate"], "slab": "The slab was cut from the bulk crystal, with 7 atomic layers, of which 4 are Ti. The lowest 3 are held at the bulk's places. A held layer of O covers its back. Its cell has 108 atoms. The full, ordered layer is an idealised ending.", "method": "Plane-wave PAW DFT, with a dipole correction, a 3×3 k-mesh and 0.15 eV of Gaussian smearing, from which the energies are extrapolated to none. r²SCAN+rVV10 (cutoff 570 eV) chose the structures. RPBE (510 eV) and PBEsol (510 eV) relaxed those again wherever they give a value, with no wider search. All are on r²SCAN+rVV10's lattice. In the DFT code each final energy had a search for lower electronic states with collinear spins, which doesn't try every magnetic order. There is no spin–orbit, zero-point or thermal term, and no vibrations were calculated. The free atom is in each method's lowest state, which needn't be the real atom's.", "search": "The learned potentials PET-MAD-S v1.6.0 and PET-OMat-S v1.0.0 (with D3) and a third one relaxed 530 random, grown and altered starts, and any that split or came within 4.3 Å of its periodic image was dropped. r²SCAN+rVV10 at 450 eV on a 2×2 k-mesh shifted off Γ began to relax 8 of their low structures, and went on with 3, of which 2 had the full settings. A potential also chose some of the relaxations' steps, but every structure here ends on DFT's own forces (at most 0.06 eV/Å, or 0.08 in the other relaxed methods). In RPBE the lone adatom is a lower one, at another site or spin than the one that is printed, from a separate search for its diffusion in the same cell. The clusters had no such search, so that is left out of the agreement on the binding's sign.", "definitions": "On the learned potentials most of this metal's clusters break bonds of this surface, so flat and heaped ones aren't compared. The energies are of the lowest structure that was met by relaxing clusters onto the surface, and include any reaction, so the binding against free atoms is only a lower bound. A positive binding is a gain.", "known_errors": "This method missed our own marks against measurements. In r²SCAN+rVV10, dimers' binding on metals had a median error of 47% (0.09 eV; always guessing the measured median gives 34%), too strong in 6 of 14, with the right sign in 10 of 11 changes over 0.1 eV. Lone atoms' binding, nearly all on metals, had a median error of 26% (0.53 eV; always guessing the measured median gives 15%), too strong in 21 of 26, with the right sign in 48 of 62 changes over 0.1 eV. Whether the flat cluster of six is the lower gave the observed wetting in 50 of 59 pairs, and wrongly said 'wets' in 9 and 'does not wet' in 0, while guessing that metals alone are wetted gets 50. No nitride, silica or passivated face was among these. A search of twice the effort from another seed, on 5 random pairs of this sort, ended over 0.1 eV lower for 3 of 10 structures and as much higher for 1 (by at most 0.6 eV, or 4% of that one's binding against free atoms).", "doubts": ["Some of these results are doubtful; see the notes after them."], "energies_eV": {"binding per atom, against lone adatoms": {"r²SCAN+rVV10": 1.85, "RPBE": 1.3, "PBEsol": 2.1}, "energy per atom over the bulk metal": {"r²SCAN+rVV10": 2.31, "RPBE": 1.95, "PBEsol": 2.35}, "binding per atom, against free atoms": {"r²SCAN+rVV10": 4.45, "RPBE": 4.43, "PBEsol": 5.35}}, "agreement_on_the_sign": {"binding per atom, against lone adatoms": "all 2 methods agree"}, "structures_in_r²SCAN+rVV10": {"surface_cell_ang": [[10.35, 0.0], [-5.17, 8.96]], "lowest": {"shape": "planar", "distances_between_neighbours_ang": [2.52, 2.58, 2.92], "each_atom's_nearest_in_the_slab_ang": ["F 1.89, F 2.07", "F 1.92", "F 2.09, F 2.22"], "heights_over_the_clean_slab's_highest_atom_but_H_ang": [1.25, 1.17, 1.04], "slab_bonds_parted": {"F–Ti": 9}, "largest_move_of_a_slab_atom_but_H_ang": 2.98, "bader_charge_e": 1.54, "atoms'_Hirshfeld_moments_muB": [0.0, 0.0, 0.0], "moment_of_the_cell_muB": 0.0, "work_function_eV": 4.46, "binding_within_the_cluster_lifted_off_and_frozen_eV": 5.9, "binding_of_that_frozen_cluster_to_the_slab_eV": 7.44, "distance_to_its_periodic_image_ang": 7.5, "atoms_from_its_middle_ang": ["Nb 1.52 -0.57 0.10", "Nb -0.15 1.38 0.01", "Nb -1.37 -0.81 -0.11"], "nearest_slab_atoms_ang": ["F 3.01 0.34 0.83", "F -0.38 2.37 1.64", "F 0.13 -1.92 0.82", "F -3.33 -0.22 -1.00", "Ti -2.31 -1.61 -2.42", "Ti 0.18 2.81 -2.41", "Ti 0.18 -0.14 -2.38", "Ti 2.69 -1.56 -2.32", "F 1.97 2.98 -1.13", "F 1.96 -3.25 -1.12", "Ti -2.22 1.30 -2.21", "F -3.29 -3.11 -1.17", "Ti 2.67 1.29 -2.27", "F -0.63 4.40 -1.16"]}}, "lone_adatom": {"binding_against_the_free_atom_eV": {"r²SCAN+rVV10": 2.6, "RPBE": 3.13, "PBEsol": 3.25}, "in_r²SCAN+rVV10": {"each_atom's_nearest_in_the_slab_ang": ["F 1.98, F 2.02"], "heights_over_the_clean_slab's_highest_atom_but_H_ang": [0.9], "slab_bonds_parted": {"F–Ti": 4}, "largest_move_of_a_slab_atom_but_H_ang": 1.59, "bader_charge_e": 0.68, "atoms'_Hirshfeld_moments_muB": [0.6], "moment_of_the_cell_muB": 0.6, "work_function_eV": 4.06}}, "free_atom's_unpaired_electrons": {"r²SCAN+rVV10": 5.0, "RPBE": 5.0, "PBEsol": 5.0}, "bulk_metal_cohesive_energy_eV": {"r²SCAN+rVV10": 6.76, "RPBE": 6.39, "PBEsol": 7.7}, "clean_slab_in_r²SCAN+rVV10": {"work_function_eV": 4.28}, "other_runs": "Those of the lone adatom, the clean slab and the other references are in this pair's record of two atoms, and each smaller cluster's in its own.", "notes_on_the_results": {"doubts": ["On the learned potentials, bonds of the slab parted under 69% of the clusters of four that were let down on it. Such structures are many, so a lower one may well have been missed, for the lone adatom too.", "The program questioned the state or energy of the free atom in PBEsol (fractionally_occupied_shell)."]}, "run_times": ["relaxations with a learned potential, and not DFT, 2 runs (111 atoms): 20 to 25 s each on one shared H100.", "search for a cluster's structures on the learned potential PET-MAD-S v1.6.0 (111 atoms): 1,467 s on 8 vCPUs (AMD EPYC).", "search for a cluster's structures on the learned potential PET-OMat-S v1.0.0 (111 atoms): 1,010 s on 8 vCPUs (AMD EPYC).", "r²SCAN+rVV10 points of a first look at a cluster, in the DFT code, 4 runs (111 atoms): 11 to 17 s each on one H100.", "r²SCAN+rVV10 points of a first look at a cluster (first steps chosen on PET-MAD-S v1.6.0, corrected to them), in the DFT code, 2 runs (111 atoms): 19 to 20 s each on one H100.", "r²SCAN+rVV10 points of a first look at a cluster (first steps chosen on PET-OMat-S v1.0.0, corrected to them), in the DFT code, 2 runs (111 atoms): 18 s each on one H100.", "r²SCAN+rVV10 points that relax a cluster, with the search for lower states (first steps chosen on PET-OMat-S v1.0.0, corrected to them), in the DFT code (111 atoms): 59 s on one H100.", "r²SCAN+rVV10 points that relax a cluster, with the search for lower states (first steps chosen on PET-MAD-S v1.6.0, corrected to them), in the DFT code (111 atoms): 58 s on one H100.", "RPBE points that relax a cluster, with the search for lower states (first steps chosen on PET-OMat-S v1.0.0, corrected to them), in the DFT code (111 atoms): 37 s on one H100.", "PBEsol points that relax a cluster, with the search for lower states (first steps chosen on PET-OMat-S v1.0.0, corrected to them), in the DFT code (111 atoms): 40 s on one H100.", "r²SCAN+rVV10 single points of a cluster lifted off its slab, with the search for lower states, in the DFT code (3 atoms): 20 s on one H100."]}